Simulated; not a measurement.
{"property": "segregation of a dopant, solute or vacancy to a planar fault", "host": "AlSb", "host_structure": "zinc-blende", "fault": "intrinsic stacking fault on (1 1 1)", "guest": "interstitial Li, at a charge of +1", "series": ["Interstitials at the intrinsic stacking fault on (1 1 1) in zinc-blende AlSb"], "definition": "A segregation energy is that of the cell with the guest at a site, less that with it at the reference, 12.1 Å from the fault's middle. A negative one means that the fault binds the guest. The cell has a uniform background of opposite charge, and no free carriers. The record is for this charge alone, which needn't be the stable one. The fault is polar: in r²SCAN an electron's potential energy steps by +0.005 eV across it, as the height rises towards the cation face. So a positive guest lies 0.005 eV higher anywhere below the fault, until free carriers screen the step. Its energies are shifted to count from the crystal on the other side, with the repeated cell's own field taken out. Every method takes r²SCAN's step, so they agree more than they otherwise would. ", "method": "r²SCAN in VASP 6.6.1, with plane waves and PAW, in a fixed periodic cell of 192 sites, in which the faults lie 29 Å apart and the guest 15.1 Å from its images. The learned potential PET-MAD, which knows no charge, relaxed 24 starts, in the empty spheres and bonds near the fault and far from it. r²SCAN relaxed every atom from 18 starts, among them the potential's lowest forms, shaken and without symmetry. It took the PAW files Sb_GW, Al and Li_sv, and our own optimiser moved the atoms. Any Bader charges are critic2's, on VASP's grid, and any moments are within the PAW spheres. The plane waves had a cutoff of 520 eV, with Gaussian smearing of 0.01 eV, and energies are taken to zero width. The k-mesh was 2×2×1, shifted off Γ. Each final structure was run with and without spin, unless it had closed shells and a gap of over 0.4 eV, and the lower state kept. HSE06 and PBEsol repeated the main sites as single points on r²SCAN's structures, at 520 and 520 eV. The structures were scaled by 0.998 for PBEsol, which brings the pure host to that functional's own volume. HSE06 began from r²SCAN's spin, at the one k-point (¼, ¼, ¼) and with a coarser grid for the orbitals, and its energies add r²SCAN's change from those to its own mesh and grid. There is no spin–orbit coupling, and no vibration or temperature. Neighbours are listed out to 3.26 Å, or to 1.22 times the nearest one's distance if that is more. The clean fault's and the perfect crystal's values are from smaller cells, with their own meshes and cutoffs. VASP's warning BRMIX is harmless where it comes from starting a charged cell with neutral atoms' densities.", "known_errors": "No segregation energy has been checked against a measurement. Wider or longer cells moved ten guests' energies by 0.003 eV (3%) on average, and at most by 0.019. A search with about three times the starts, and harder shakes, changed one of 32 cases drawn at random by over 0.01 eV: an interstitial H, by 0.08. None of those guests had a lone pair. Any checks and tests that are quoted were made in another program, our DFT code, on like cells. On 33 cases in semiconductors, the two programs' segregation energies differed on average by 0.005 eV (2%) in r²SCAN and 0.004 (2%) in HSE06, and at most by 0.04 of 1.5 eV.", "segregation_energy_on_the_lowest_site_found_in_the_fault's_own_layers_eV": {"r2SCAN": -0.012, "HSE06": -0.012, "PBEsol": -0.048}, "agreement": "The methods agree on the sign. They span 0.036, or 150% of their mean size.", "sites": [{"height_ang": 1.69, "segregation_energy_eV": {"r2SCAN": -0.012, "HSE06": -0.012, "PBEsol": -0.048}, "r2SCAN": {"neighbours_ang": "2 Al at 2.897, 2 Sb at 2.919, 1 Al at 2.920, 1 Sb at 2.943, 1 Sb at 3.277, 2 Sb at 3.303, 1 Al at 3.454, 2 Al at 3.479", "bader_charge_e": 0.9, "gap_on_a_mesh_that_misses_the_band_edges_eV": 1.56}}, {"height_ang": -4.93, "segregation_energy_eV": {"r2SCAN": -0.007}, "r2SCAN": {"neighbours_ang": "1 Sb at 2.718, 2 Sb at 2.729, 1 Sb at 2.746, 1 Al at 3.113, 1 Al at 3.122, 1 Al at 3.128, 1 Al at 3.140, 1 Al at 3.148, 1 Al at 3.155", "bader_charge_e": 0.9, "gap_on_a_mesh_that_misses_the_band_edges_eV": 1.58}}, {"height_ang": 4.93, "segregation_energy_eV": {"r2SCAN": 0.044}, "r2SCAN": {"neighbours_ang": "1 Al at 2.780, 1 Al at 2.785, 1 Al at 2.791, 1 Al at 2.807, 1 Sb at 3.061, 2 Sb at 3.074, 2 Sb at 3.092, 1 Sb at 3.105", "bader_charge_e": 0.9, "gap_on_a_mesh_that_misses_the_band_edges_eV": 1.57}}, {"height_ang": -5.8, "segregation_energy_eV": {"r2SCAN": 0.056}, "r2SCAN": {"neighbours_ang": "2 Al at 2.783, 1 Al at 2.787, 1 Al at 2.813, 1 Sb at 3.059, 1 Sb at 3.064, 1 Sb at 3.071, 1 Sb at 3.094, 2 Sb at 3.103", "bader_charge_e": 0.9, "gap_on_a_mesh_that_misses_the_band_edges_eV": 1.58}}, {"height_ang": -12.07, "role": "the reference", "stands_at_eV": 0.005, "r2SCAN": {"neighbours_ang": "1 Sb at 2.718, 1 Sb at 2.724, 1 Sb at 2.733, 1 Sb at 2.749, 1 Al at 3.107, 2 Al at 3.123, 2 Al at 3.143, 1 Al at 3.158", "bader_charge_e": 0.9, "gap_on_a_mesh_that_misses_the_band_edges_eV": 1.57}}, {"height_ang": 12.07, "segregation_energy_eV": {"r2SCAN": 0.057}, "r2SCAN": {"neighbours_ang": "1 Al at 2.780, 2 Al at 2.787, 1 Al at 2.808, 1 Sb at 3.062, 2 Sb at 3.070, 2 Sb at 3.094, 1 Sb at 3.103", "bader_charge_e": 0.9, "gap_on_a_mesh_that_misses_the_band_edges_eV": 1.56}}], "clean_fault_r2SCAN": {"energy_mJ_per_m2": 29.4, "expansion_along_the_normal_ang": 0.032, "volume_for_each_site_ang3": 29.55}, "perfect_crystal_r2SCAN": {"space_group": "F-43m (216)", "unstrained_cell_to_which_the_indices_refer": {"a_ang": 6.181, "b_ang": 6.181, "c_ang": 6.181, "alpha": 90.0, "beta": 90.0, "gamma": 90.0}, "bulk_modulus_at_fixed_shape_and_sites_GPa": 56, "unstrained_gap_on_its_own_denser_mesh_eV": 1.49}, "structures_r2SCAN": {"about": "The atoms are those nearest the guest, in Å from it, with z along the fault's normal.", "cell_ang": [[13.112, -7.57, 0.0], [0.0, 15.14, 0.0], [0.0, 0.0, 28.58]], "at_a_height_of_1.69_ang": ["Li 0.000 0.000 0.000", "Al -2.243 -1.317 -1.274", "Al 0.020 2.602 -1.274", "Sb -2.184 -1.283 1.451", "Sb 0.020 2.533 1.451", "Al 2.276 -1.314 -1.273", "Sb 2.219 -1.280 1.449", "Sb -2.157 1.246 -2.130", "Sb 0.018 -2.524 -2.131", "Sb 2.195 1.247 -2.131", "Al -2.183 1.261 2.361", "Al 0.019 -2.554 2.360", "Al 2.223 1.262 2.360"], "at_the_reference": ["Li 0.000 0.000 0.000", "Sb -2.220 -1.266 0.923", "Sb 0.014 0.024 -2.723", "Sb 2.241 -1.263 0.921", "Sb 0.013 2.591 0.919", "Al -2.202 -1.254 -1.798", "Al 0.012 -2.531 1.826", "Al 2.228 -1.253 -1.798", "Al -2.201 1.299 1.825", "Al 0.014 2.580 -1.798", "Al 2.226 1.300 1.825"]}, "run_times": ["r²SCAN relaxation of the perfect crystal, in VASP (2 atoms): 139 s on 16 vCPUs (AMD EPYC).", "r²SCAN relaxation of a fault, with single points of it and of the perfect crystal, in VASP, 2 runs (16 to 28 atoms): 606 to 911 s each on 32 vCPUs (AMD EPYC, Intel Xeon).", "a search of a guest's sites and forms on the learned potential PET-MAD (192 atoms): 167 s on 16 vCPUs (AMD EPYC).", "r²SCAN runs of the wide cell without a guest, in VASP, 2 runs (192 atoms): 2,106 to 4,555 s each on 32 vCPUs (AMD EPYC).", "r²SCAN relaxation and single point of a guest at one site, in VASP, 18 runs (193 atoms): 4,497 to 17,999 s each on 32 vCPUs (AMD EPYC, Intel Xeon).", "HSE06 single points on r²SCAN's structures, in VASP, 2 runs (193 atoms): 3,581 to 4,023 s each on 32 vCPUs (AMD EPYC).", "PBEsol search for the perfect crystal's volume, in VASP (2 atoms): 26 s on 16 vCPUs (AMD EPYC).", "PBEsol single points on r²SCAN's structures, in VASP, 2 runs (193 atoms): 1,092 to 1,163 s each on 32 vCPUs (AMD EPYC)."]}